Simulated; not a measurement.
{"formula": "Ag3SbSe4", "space_group": "Pmn2_1", "property": "phonon spectrum", "method": {"name": "harmonic phonons by finite displacements in r²SCAN+rVV10", "program": "The DFT code for the forces and phonopy 4.13 for the interpolation, with our own scripts for the force constants and sums", "known_error": "In our tests of r²SCAN on insulators without moments, the highest optical frequency at Γ, without any longitudinal shift, was typically 1.3% from the measured one (91 crystals) and the entropy at 298 K 1.2% (62), with nine in ten within about 6 and 4%, but one soft polar mode was 30% too low."}, "notes": ["The force constants are from frozen waves at 8 distinct wavevectors, on a superlattice that is at least 13 Å across.", "The LO–TO splitting is from Born charges and ε∞ found by perturbation theory with r²SCAN.", "The optical frequencies at Γ are without the shift of the longitudinal modes.", "The sums over the modes are given whether or not the crystal survives to each temperature, and leave out anharmonicity and thermal expansion.", "An instability between the calculated wavevectors could be missed, as could a weak one to a uniform strain.", "The Debye temperature is that of a Debye spectrum with the same mean frequency, and can lie far from the usual one, which rests on the sound waves.", "The dispersion's lines are in the reciprocal axes of the conventional cell, and run from Γ up to the wave that doubles the primitive cell. A point with * is interpolated, which is least sure for the lowest branches, and can make a real mode imaginary. At ζ = 0 the longitudinal modes have their shift for that direction.", "Wavevectors q are in the reciprocal axes of the conventional cell.", "The values leave out spin–orbit coupling.", "The remaining notes are on the crystal's structure and ground state.", "r²SCAN+rVV10 puts Cu's and Ag's filled d levels too high, so such a compound's gap is typically 0.6 to 1.1 eV too narrow, and can close."], "caution": "Some of these results are doubtful; see the notes after them.", "structure": {"cell": {"a": 8.137, "b": 7.531, "c": 6.805}, "sites": [["Ag", "2a", 0, 0.1641, 0], ["Ag", "4b", 0.203, 0.2804, 0.3669], ["Sb", "2a", 0, 0.8039, 0.3981], ["Se", "2a", 0, 0.0964, 0.5783], ["Se", "2a", 0, 0.8192, 0.0285], ["Se", "4b", 0.2454, 0.6238, 0.5025]], "relaxed_in": "r²SCAN+rVV10", "starting_structure": "a guess, made by putting other elements into another crystal's structure, and relaxing or resizing it with learned potentials"}, "values": {"has_imaginary_modes": null, "highest_frequency_cm-1": 250, "optical_frequencies_at_gamma_cm-1": [9, 24, 25, 32, 35, 37, 39, 39, 45, 48, 50, 50, 50, 54, 68, 70, 76, 82, 86, 91, 95, 112, 117, 121, 122, 128, 129, 144, 153, 154, 156, 166, 168, 169, 177, 177, 180, 190, 195, 231, 235, 237, 240, 241, 244], "highest_longitudinal_frequency_at_gamma_cm-1": 249, "frequencies_at_zone_boundary_cm-1": {"q = (0, 1/2, 0)": [11, 24, 24, 24, 25, 28, 30, 30, 33, 38, 41, 44, 46, 49, 51, 54, 64, 68, 70, 76, 83, 89, 91, 92, 113, 117, 123, 123, 124, 127, 148, 150, 152, 152, 164, 171, 172, 173, 176, 184, 194, 194, 231, 236, 238, 239, 242, 250], "q = (1/2, 0, 0)": [18, 18, 23, 23, 27, 27, 32, 32, 41, 41, 47, 47, 55, 55, 57, 57, 63, 63, 71, 71, 81, 81, 92, 92, 114, 114, 124, 124, 131, 131, 149, 149, 155, 155, 164, 164, 175, 175, 177, 177, 191, 191, 235, 235, 239, 239, 244, 244], "q = (1/2, 1/2, 0)": [18, 18, 25, 25, 30, 30, 36, 36, 40, 40, 42, 42, 54, 54, 56, 56, 70, 70, 72, 72, 82, 82, 89, 89, 117, 117, 120, 120, 130, 130, 150, 150, 153, 153, 166, 166, 170, 170, 182, 182, 190, 190, 236, 236, 238, 238, 245, 245], "q = (0, 0, 1/2)": [19, 19, 26, 26, 27, 27, 30, 30, 35, 35, 43, 43, 48, 48, 53, 53, 65, 65, 79, 79, 85, 85, 88, 88, 107, 107, 123, 123, 132, 132, 148, 148, 156, 156, 166, 166, 174, 174, 179, 179, 192, 192, 233, 233, 241, 241, 247, 247], "q = (1/2, 0, 1/2)": [20, 20, 28, 28, 31, 31, 35, 35, 40, 40, 45, 45, 50, 50, 55, 55, 66, 66, 81, 81, 83, 83, 88, 88, 115, 115, 122, 122, 132, 132, 148, 148, 157, 157, 163, 163, 175, 175, 179, 179, 190, 190, 235, 235, 242, 242, 244, 244], "q = (0, 1/2, 1/2)": [21, 21, 28, 28, 28, 28, 35, 35, 35, 35, 43, 43, 43, 43, 53, 53, 69, 69, 78, 78, 88, 88, 91, 91, 108, 108, 124, 124, 129, 129, 151, 151, 153, 153, 162, 162, 172, 172, 179, 179, 195, 195, 233, 233, 240, 240, 247, 247], "q = (1/2, 1/2, 1/2)": [22, 22, 24, 24, 31, 31, 37, 37, 41, 41, 46, 46, 49, 49, 50, 50, 75, 75, 78, 78, 81, 81, 95, 95, 116, 116, 121, 121, 132, 132, 151, 151, 153, 153, 160, 160, 171, 171, 181, 181, 192, 192, 235, 235, 241, 241, 244, 244]}, "dispersion_cm-1": {"(ζ, 0, 0)": {"ζ = 0": [0, 0, 0, 9, 24, 25, 32, 35, 37, 39, 40, 45, 48, 50, 50, 51, 54, 68, 70, 76, 82, 88, 91, 95, 112, 120, 121, 122, 128, 129, 146, 153, 154, 156, 166, 168, 169, 177, 177, 180, 190, 195, 235, 237, 240, 241, 241, 244], "ζ = 1/4*": [10, 11, 20, 22, 28, 28, 32, 34, 37, 41, 44, 46, 49, 52, 52, 53, 57, 69, 70, 73, 81, 85, 90, 94, 113, 116, 123, 123, 129, 132, 145, 152, 154, 156, 165, 165, 172, 177, 177, 179, 190, 193, 235, 237, 239, 241, 243, 243], "ζ = 1/2": [18, 18, 23, 23, 27, 27, 32, 32, 41, 41, 47, 47, 55, 55, 57, 57, 63, 63, 71, 71, 81, 81, 92, 92, 114, 114, 124, 124, 131, 131, 149, 149, 155, 155, 164, 164, 175, 175, 177, 177, 191, 191, 235, 235, 239, 239, 244, 244]}, "(0, ζ, 0)": {"ζ = 0": [0, 0, 0, 9, 24, 25, 32, 35, 37, 39, 39, 45, 48, 50, 50, 50, 54, 70, 71, 76, 82, 86, 92, 95, 112, 117, 121, 122, 128, 129, 144, 154, 154, 156, 166, 168, 170, 177, 179, 180, 190, 196, 231, 235, 237, 240, 241, 249], "ζ = 1/4*": [5, 15, 17, 24, 26, 29, 34, 35, 35, 39, 39, 43, 45, 48, 49, 51, 56, 69, 73, 76, 86, 87, 89, 94, 112, 117, 122, 123, 126, 128, 146, 153, 153, 154, 164, 170, 170, 174, 178, 182, 191, 196, 231, 235, 237, 240, 241, 249], "ζ = 1/2": [11, 24, 24, 24, 25, 28, 30, 30, 33, 38, 41, 44, 46, 49, 51, 54, 64, 68, 70, 76, 83, 89, 91, 92, 113, 117, 123, 123, 124, 127, 148, 150, 152, 152, 164, 171, 172, 173, 176, 184, 194, 194, 231, 236, 238, 239, 242, 250]}, "(0, 0, ζ)": {"ζ = 0": [0, 0, 0, 9, 24, 25, 32, 35, 37, 39, 39, 45, 48, 50, 50, 51, 54, 68, 72, 76, 82, 86, 91, 95, 112, 117, 122, 123, 128, 129, 144, 153, 154, 156, 166, 168, 169, 177, 180, 180, 190, 195, 231, 235, 240, 240, 244, 245], "ζ = 1/4*": [13, 13, 17, 25, 25, 29, 31, 34, 36, 36, 42, 44, 47, 49, 50, 52, 57, 69, 75, 75, 83, 86, 91, 91, 108, 112, 122, 127, 128, 131, 145, 153, 154, 155, 165, 169, 169, 176, 178, 180, 191, 194, 231, 234, 240, 240, 245, 246], "ζ = 1/2": [19, 19, 26, 26, 27, 27, 30, 30, 35, 35, 43, 43, 48, 48, 53, 53, 65, 65, 79, 79, 85, 85, 88, 88, 107, 107, 123, 123, 132, 132, 148, 148, 156, 156, 166, 166, 174, 174, 179, 179, 192, 192, 233, 233, 241, 241, 247, 247]}}, "density_of_states": {"bin_width_cm-1": 20, "percent_of_modes": [3, 18, 14, 8, 8, 4, 8, 8, 11, 6, 0, 6, 6]}, "mean_frequency_cm-1": 113, "mean_frequency_by_element_cm-1": {"Ag": 72, "Sb": 148, "Se": 135}, "debye_temperature_of_the_mean_frequency_K": 216, "widest_gap_cm-1": 35, "branch_groups": [{"branches": 24, "range_cm-1": [0, 95], "kinetic_energy_percent": {"Ag": 58, "Se": 29, "Sb": 13}}, {"branches": 6, "range_cm-1": [107, 133], "kinetic_energy_percent": {"Se": 83, "Ag": 16}}, {"branches": 12, "range_cm-1": [144, 196], "kinetic_energy_percent": {"Se": 74, "Ag": 26}}, {"branches": 6, "range_cm-1": [231, 250], "kinetic_energy_percent": {"Se": 54, "Sb": 46}}], "zero_point_energy_meV_per_atom": 21.0, "vibrational_free_energy_meV_per_atom": {"50 K": 19, "100 K": 10, "200 K": -22, "298 K": -65, "600 K": -242, "1000 K": -536}, "vibrational_entropy_J_per_K_mol_atoms": {"50 K": 11.2, "100 K": 22.5, "200 K": 37.4, "298 K": 46.9, "600 K": 64.0, "1000 K": 76.7}, "isochoric_heat_capacity_J_per_K_mol_atoms": {"50 K": 12.9, "100 K": 19.4, "200 K": 23.2, "298 K": 24.1, "600 K": 24.7, "1000 K": 24.9}, "isochoric_specific_heat_at_298_K_J_per_g_K": 0.253, "mean_on_site_force_constant_N_per_m": {"Ag": 49, "Sb": 212, "Se": 104}, "rms_displacement_along_one_axis_at_298_K_Å": null, "rms_displacement_along_one_axis_at_0_K_Å": null, "rms_displacement_by_axis_at_298_K_Å": null}, "ground_state": {"method": "r²SCAN+rVV10", "program": "dft", "energy_above_hull_meV_per_atom": 46, "magnetic_order": "none"}, "notes_on_the_results": {"notes": ["The zone's boundary is listed only where a wave doubles the cell. The softest mode there has 42% of its kinetic energy on Se, 42% on Ag and 16% on Sb, and moves the atoms mostly along a. Ag moves furthest.", "A mode at Γ or on the zone's boundary is too soft, beside the calculation's noise, to be sure of its frequency or that it's real, so the displacements are unsettled and may be far off, and the sums at 50 to 200 K are less sure than the rest.", "The remaining notes are on the crystal's structure and ground state.", "The crystal's relaxation moved far from the starting structure.", "The ground state's band edges weren't searched for again with spin–orbit coupling, so its gap with that may be too wide."]}, "run_times": {"this_property": ["r²SCAN+rVV10 single point, 119 runs: from 20 s (16 atoms, 128 k-points) to 3.8 min (32 atoms, 64 k-points) on 16 vCPUs, summing to 4.2 h.", "r²SCAN DFPT permittivity and Born charges with their ground state (16 atoms, 96 k-points, further k-points of its own for the field's response): 2.5 min on 16 vCPUs (AMD EPYC).", "phonopy, phonon spectrum and thermal properties from given force constants (16 atoms): 3 s on 4 vCPUs (AMD EPYC).", "phonopy, phonon density of states from given force constants (16 atoms): 2 s on 4 vCPUs (AMD EPYC).", "phonopy, phonon dispersion from given force constants (16 atoms): 2 s on 4 vCPUs (AMD EPYC).", "Together these used 67 vCPU-hours."]}}